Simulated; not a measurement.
{"formula": "KSc3Te5", "space_group": "C2/m", "property": "Bader charges", "method": {"name": "r²SCAN+rVV10, with Bader's analysis of the density", "program": "our DFT code", "known_error": "In our tests on over 100 crystals, our DFT code's and VASP's mean charges of an element differed by 0.01 e in the median, and by about 0.3 e at most, in perchlorates, where our DFT code's match a calculation with all the electrons."}, "notes": ["Sites are numbered by element in the order of the structure's list, and are given only where an element's atoms differ by 0.05 e or more.", "A Bader charge is not an oxidation state: in a salt it's usually smaller, and in an alloy it also counts how the atoms share the space.", "Our own script averages the atoms' charges, and gives any maximum of the density on a bond between two like atoms of a non-metal or metalloid to those atoms.", "The values leave out spin–orbit coupling.", "The remaining notes are on the crystal's structure and ground state.", "Without spin–orbit coupling, a narrow gap in r²SCAN+rVV10 of a compound of Sb, Te, Hg or Tl can be too wide as well as too narrow.", "With spin–orbit coupling a gap in r²SCAN+rVV10 is usually too narrow, so it needn't be nearer the real one than the gap without."], "values": {"mean_charges_e": {"K": 0.83, "Sc": 1.69, "Te": -1.18}, "charges_of_unlike_sites_e": {"Te1": -1.21, "Te2": -1.22, "Te3": -1.13, "Te4": -1.17, "Te5": -1.17}, "mean_basin_volumes_Å3": {"K": 24.6, "Sc": 11.8, "Te": 44.7}}, "structure": {"cell": {"a": 22.631, "b": 4.172, "c": 14.543, "beta": 123.52}, "sites": [["K", "4i", 0.2475, 0, 0.3266], ["Sc", "2a", 0, 0, 0], ["Sc", "2c", 0, 0, 0.5], ["Sc", "4i", 0.3308, 0, 0.1075], ["Sc", "4i", 0.474, 0, 0.7193], ["Te", "4i", 0.0729, 0, 0.8862], ["Te", "4i", 0.1087, 0, 0.4395], ["Te", "4i", 0.2495, 0, 0.8744], ["Te", "4i", 0.4092, 0, 0.8422], ["Te", "4i", 0.4221, 0, 0.3446]], "relaxed_in": "r²SCAN+rVV10", "starting_structure": "a guess, made by putting other elements into another crystal's structure, and relaxing or resizing it with learned potentials"}, "ground_state": {"method": "r²SCAN+rVV10", "program": "our DFT code", "energy_above_hull_meV_per_atom": 4, "magnetic_order": "none"}, "run_times": {"this_property": ["Our DFT code, r²SCAN+rVV10 single point with Bader charges (18 atoms, 81 k-points): 12 s on 16 vCPUs (AMD EPYC)."]}}